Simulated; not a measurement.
{"formula": "La12Ru3In2", "space_group": "I4/mmm", "property": "Bader charges", "method": {"name": "r²SCAN, with Bader's analysis of an all-electron density by linearised augmented plane waves (LAPW), on the structure that was relaxed by PAW", "program": "The DFT code, after a first analysis in the DFT code", "known_error": "LAPW is used since a first analysis by PAW showed a very flat density between the atoms. There a small change of the density can create, remove or multiply the electrons outside the atoms, and the DFT code warns that even a small error or strain can change an atom's charge by over 1 e. We give no figure for LAPW's own error, and these values are for one functional, one volume and one k-mesh, and for its default basis. A larger basis can still change or remove a faint maximum."}, "notes": ["Sites are numbered by element in the order of the structure's list, and are given only where an element's atoms differ by 0.05 e or more.", "A Bader charge is not an oxidation state: in a salt it's usually smaller, and in an alloy it also counts how the atoms share the space.", "Our own script averages the atoms' charges, and gives any maximum of the density on a bond between two like atoms of a non-metal or metalloid to those atoms.", "Electrons between the atoms, as in an electride, count as an atom's unless the density has a maximum there."], "values": {"mean_charges_e": {"La": 0.8, "Ru": -1.88, "In": -1.82}, "charges_of_unlike_sites_e": {"La1": 0.87, "La2": 0.76, "Ru1": -2.14, "Ru2": -1.75}, "mean_basin_volumes_Å3": {"La": 29.8, "Ru": 29.2, "In": 45.7}, "electrons_outside_the_atoms_per_formula_unit": 0.27}, "structure": {"cell": {"a": 10.185, "c": 10.411}, "sites": [["La", "8h", 0.3194, 0.3194, 0], ["La", "16n", 0, 0.2394, 0.185], ["Ru", "2a", 0, 0, 0], ["Ru", "4e", 0, 0, 0.3488], ["In", "4c", 0, 0.5, 0]], "relaxed_in": "r²SCAN", "starting_structure": "a guess, made by putting other elements into a known structure and scaling its cell"}, "ground_state": {"method": "r²SCAN", "program": "dft", "energy_above_hull_meV_per_atom": 81, "magnetic_order": "none"}, "notes_on_the_results": {"notes": ["The density has maxima away from the nuclei, whose 0.27 electrons per formula unit belong to no atom.", "Those maxima are faint: on the way to a nearby nucleus the density falls by at most 0.12%. The charges of a formula unit's atoms add up to the electrons outside the atoms, and so depend on them too.", "No other run in this record confirms LAPW's figures."]}, "run_times": {"this_property": ["r²SCAN single point with Bader charges (17 atoms, 192 k-points): 32 s on 16 vCPUs (Intel Xeon).", "r²SCAN all-electron LAPW single point with Bader charges (17 atoms, 192 k-points): 4.3 min on 4 vCPUs (Intel Xeon).", "Together these used 26 vCPU-minutes."]}}